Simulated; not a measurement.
{"material": "P6₃/mmc InSe(0001) on P2/c MgWO₄(010)", "family": "junctions of semiconductors and insulators", "design": {"substrate": "MgWO4", "film": "InSe", "fit": 1}, "method": "One abrupt interface between two stoichiometric slabs in vacuum, at 0 K, with the film strained to the substrate. Indices are on the axes of each space group's standard setting. Each crystal was relaxed beforehand in r²SCAN+rVV10 in VASP. The learned potential PET-MAD ranked its faces and endings, and with D3 chose the arrangement, and but for magnetic metals and some other magnets set the film's thinning and inner displacements and each slab's far face, which DFT holds as they are. r²SCAN+rVV10 in our DFT code (PAW, 480 eV, dipole correction) relaxed up to 6 Å on each side of the interface, and the same atoms of each slab alone, for up to three pairs of endings. The values are those of the pair with the highest work of separation less the cost of its two cuts, which is the potential's less what the bare slabs gain in DFT. Band edges are those of the unstrained bulk crystals in HSE06, plus any spin–orbit shift from r²SCAN in VASP, lined up by the atoms' potentials in each slab's middle, and followed to the interface along any field there.", "check_against_measurements": {"summary": "The valence offsets were compared with published measurements on 103 pairs, whatever face was measured, and the conduction offsets on 40, many of them derived from measured gaps. They were 0.91 and 0.93 eV off (root mean square). Half of the valence offsets were within 0.38 eV, but 19 missed by over 1 eV, and the worst by 3.9 eV. Sorted afterwards, those with a face that is said to be made neutral by a partly filled plane, or with a warning of a field, did no better than predicting no change, and those with a gap of over 6 eV were about 1.2 eV off. The work and the dipole are unchecked. About a fifth of the library was added after this comparison: most of its magnets, ordered alloys and semimetals, every crystal of over 24 atoms, and those with Pr, Nd or a noble gas.", "properties": {"valence offset": {"bar": "missed, with a mean error in a change of 0.92 eV, against a bar of 0.35 and 1.76 for predicting no change", "least_change_taken_as_resolved": "0.95 eV"}, "conduction offset": {"bar": "missed, with a mean error in a change of 0.70 eV, against a bar of 0.35 and 1.42 for predicting no change", "least_change_taken_as_resolved": "0.95 eV"}}}, "warnings": ["Nothing tests how far the two crystals would react in time, or whether this interface could be grown. Other faces, endings or oxygen contents can give very different values."], "substrate": {"formula": "MgWO4", "space_group": "P2/c", "lattice_lengths_A": [4.658, 5.651, 4.908], "face": "(010)", "cells_in_the_ending": 1, "outer_planes_before_relaxing": "MgO₂, W at 1.1 Å, O₂ at 1.5 Å, O₂ at 2.7 Å", "on_the_relaxed_bare_face": "each element's outermost atom lies at a depth of 0.0 Å for O, 0.5 Å for Mg and 1.1 Å for W", "hse06_gap_eV": 4.81, "r2scan_rvv10_gap_without_spin_orbit_coupling_eV": 3.78, "spin_orbit_coupling_included": true, "bare_ionisation_energy_eV": 7.97, "bare_electron_affinity_eV": 3.15}, "film": {"formula": "InSe", "space_group": "P6_3/mmc", "lattice_lengths_A": [4.026, 4.026, 16.911], "face": "(0001)", "cells_in_the_ending": 1, "outer_planes_before_relaxing": "Se, In at 1.3 Å", "on_the_relaxed_bare_face": "each element's outermost atom lies at a depth of 0.0 Å for Se and 1.3 Å for In", "note": "The lattice lengths are the unstrained crystal's, and the bare levels the strained film's.", "hse06_gap_eV": 1.12, "r2scan_rvv10_gap_without_spin_orbit_coupling_eV": 0.81, "spin_orbit_coupling_included": true, "bare_ionisation_energy_eV": 5.67, "bare_electron_affinity_eV": 4.55}, "fit": "5 cells of InSe(0001) on 3 of MgWO₄(010), with [1-100] along [10-1], in 68.6 Å² and 204 atoms; the film is strained by +1.9% and −4.1% in the plane and +0.7% along its normal", "values": {"valence_offset_eV": 2.29, "conduction_offset_eV": -1.4, "work_of_separation_J_per_m2": 0.29, "shortest_distance_across_A": 3.14, "interface_dipole_eV": -0.0, "alignment": "straddling (type I), with the lower conduction edge in InSe and the higher valence edge in InSe"}, "standard_errors": {}, "definitions": {"valence_offset_eV": "The film's valence edge less the substrate's.", "conduction_offset_eV": "The film's conduction edge less the substrate's.", "work_of_separation_J_per_m2": "The energy to part the interface into two relaxed slabs, with the film still strained.", "shortest_distance_across_A": "The shortest distance between an atom of the substrate and one of the film.", "interface_dipole_eV": "How far joining raises the film's levels against the substrate's, from where a common vacuum level puts them."}, "search": ["the learned potential PET-MAD, with D3's dispersion, relaxed 32 placings, and has a work of separation of 0.27 J/m² for this one", "MgWO₄ ends, before relaxing and in one cell of its face, in MgO₂, W at 1.1 Å, O₂ at 1.5 Å, O₂ at 2.7 Å", "InSe ends, before relaxing and in one cell of its face, in Se, In at 1.3 Å"], "other_endings": [], "bonding": "shortest distance across 3.14 Å (Se–O, the film's atom first); contacts within 1.17 times their covalent radii and 0.7 Å of both atoms' shortest: none", "structure": {"cell_A": [[4.696, 4.908, 0.0], [-9.278, 4.908, 0.0], [0.0, 0.0, 60.48]], "symbols": "O O Mg W O O O O W Mg O O O O Mg W O O O O W Mg O O O O Mg W O O O O W Mg O O O O Mg W O O O O W Mg O O O O Mg W O O O O W Mg O O O O Mg W O O O O W Mg O O O O Mg W O O O O W Mg O O O O Mg W O O O O W Mg O O O O Mg W O O O O W Mg O O O O Mg W O O O O W Mg O O O O Mg W O O O O W Mg O O O O Mg W O O O O W Mg O O Se In In Se Se In In Se Se In In Se Se In In Se Se In In Se Se In In Se Se In In Se Se In In Se Se In In Se Se In In Se Se In In Se Se In In Se Se In In Se Se In In Se Se In In Se", "substrate_atoms": 144, "positions_from_the_learned_potential_A": [[-8.08, 4.58, 7.04], [-1.15, 7.7, 7.04], [-4.62, 6.14, 7.59], [-6.97, 3.69, 8.1], [-3.31, 7.1, 8.62], [-1.27, 5.18, 8.62], [-1.25, 7.65, 9.8], [-7.98, 4.63, 9.8], [-2.28, 6.14, 10.27], [-4.63, 3.68, 11.06], [-1.09, 5.38, 11.37], [-3.47, 6.89, 11.37], [-8.16, 4.43, 12.73], [-1.07, 7.84, 12.73], [-4.61, 6.13, 13.01], [-6.96, 3.68, 13.84], [-3.29, 7.04, 14.27], [-1.28, 5.23, 14.27], [-1.26, 7.68, 15.48], [-7.97, 4.59, 15.48], [-2.28, 6.13, 15.91], [-4.63, 3.68, 16.74], [-1.09, 5.39, 17.02], [-3.48, 6.88, 17.02], [-8.16, 4.43, 18.38], [-1.07, 7.84, 18.38], [-4.61, 6.13, 18.66], [-6.96, 3.68, 19.49], [-3.29, 7.04, 19.92], [-1.28, 5.23, 19.92], [-1.26, 7.68, 21.13], [-7.97, 4.59, 21.13], [-2.28, 6.13, 21.56], [-4.63, 3.68, 22.39], [-1.09, 5.39, 22.67], [-3.48, 6.88, 22.67], [-8.15, 4.43, 24.03], [-1.07, 7.84, 24.03], [-4.61, 6.13, 24.33], [-6.96, 3.68, 25.14], [-3.29, 7.08, 25.6], [-1.27, 5.2, 25.59], [-1.23, 7.64, 26.79], [-7.97, 4.63, 26.79], [-2.27, 6.13, 27.28], [-4.62, 3.7, 27.84], [-1.17, 5.23, 28.35], [-3.39, 7.0, 28.36], [1.24, 4.58, 7.04], [-5.81, 7.7, 7.04], [0.0, 1.23, 7.59], [2.35, 3.69, 8.1], [1.31, 2.19, 8.62], [-5.93, 5.18, 8.62], [-5.91, 7.65, 9.8], [1.34, 4.63, 9.8], [-6.94, 6.14, 10.27], [-4.59, 8.59, 11.06], [-5.75, 5.38, 11.37], [1.15, 1.98, 11.37], [1.16, 4.43, 12.73], [-5.72, 7.84, 12.73], [0.01, 1.23, 13.01], [2.36, 3.68, 13.84], [1.33, 2.14, 14.27], [-5.93, 5.23, 14.27], [-5.91, 7.68, 15.48], [1.35, 4.59, 15.48], [-6.94, 6.13, 15.91], [-4.59, 8.59, 16.74], [-5.74, 5.39, 17.02], [1.14, 1.97, 17.02], [1.16, 4.43, 18.38], [-5.72, 7.84, 18.38], [0.01, 1.23, 18.66], [2.36, 3.68, 19.49], [1.33, 2.14, 19.92], [-5.93, 5.23, 19.92], [-5.91, 7.68, 21.13], [1.35, 4.59, 21.13], [-6.94, 6.13, 21.56], [-4.59, 8.59, 22.39], [-5.74, 5.39, 22.67], [1.14, 1.97, 22.67], [1.17, 4.43, 24.03], [-5.73, 7.84, 24.03], [0.01, 1.23, 24.33], [2.36, 3.68, 25.13], [1.33, 2.17, 25.6], [-5.92, 5.2, 25.6], [-5.9, 7.64, 26.79], [1.34, 4.63, 26.78], [-6.94, 6.13, 27.29], [-4.59, 8.58, 27.85], [-5.81, 5.27, 28.36], [1.22, 2.09, 28.36], [-3.42, 4.58, 7.04], [-1.19, 2.8, 7.04], [0.04, 6.14, 7.59], [-2.31, 3.69, 8.1], [-3.35, 2.19, 8.62], [3.39, 5.18, 8.62], [-1.29, 2.74, 9.8], [-3.32, 4.63, 9.8], [-2.32, 1.23, 10.27], [0.03, 3.68, 11.06], [3.56, 5.38, 11.37], [-3.51, 1.98, 11.37], [-3.5, 4.43, 12.73], [-1.1, 2.94, 12.73], [0.05, 6.13, 13.01], [-2.3, 3.68, 13.84], [-3.33, 2.14, 14.27], [3.38, 5.23, 14.27], [-1.29, 2.77, 15.48], [-3.31, 4.59, 15.48], [2.38, 6.13, 15.91], [0.03, 3.68, 16.74], [3.57, 5.39, 17.02], [-3.52, 1.97, 17.02], [-3.5, 4.43, 18.38], [-1.1, 2.94, 18.38], [0.05, 6.13, 18.66], [-2.3, 3.68, 19.49], [-3.33, 2.14, 19.92], [3.38, 5.23, 19.92], [-1.29, 2.77, 21.13], [-3.31, 4.59, 21.13], [2.38, 6.13, 21.56], [0.03, 3.68, 22.39], [3.57, 5.39, 22.67], [-3.52, 1.97, 22.67], [-3.49, 4.43, 24.02], [-1.11, 2.93, 24.02], [0.05, 6.13, 24.32], [-2.3, 3.68, 25.13], [-3.33, 2.17, 25.59], [3.39, 5.19, 25.59], [-1.27, 2.72, 26.76], [-3.32, 4.64, 26.77], [-2.31, 1.23, 27.28], [0.03, 3.66, 27.82], [3.5, 5.25, 28.35], [-3.42, 2.13, 28.35], [0.1, 6.04, 53.44], [-2.09, 6.74, 52.15], [-2.09, 6.75, 49.36], [0.09, 6.05, 48.07], [-2.09, 6.77, 44.92], [0.09, 6.07, 43.63], [0.09, 6.06, 40.84], [-2.1, 6.77, 39.55], [0.09, 6.04, 36.41], [-2.1, 6.75, 35.11], [-2.11, 6.72, 32.31], [0.1, 6.03, 31.1], [-7.37, 4.08, 53.44], [4.42, 4.78, 52.15], [4.41, 4.79, 49.36], [-7.38, 4.09, 48.07], [4.41, 4.81, 44.92], [-7.38, 4.11, 43.63], [-7.38, 4.1, 40.84], [4.41, 4.8, 39.55], [-7.38, 4.08, 36.41], [4.41, 4.79, 35.12], [4.41, 4.79, 32.32], [-7.4, 4.07, 31.03], [-3.64, 5.06, 53.44], [-5.82, 5.76, 52.15], [-5.83, 5.77, 49.36], [-3.65, 5.07, 48.07], [-5.83, 5.79, 44.92], [-3.65, 5.09, 43.63], [-3.65, 5.08, 40.84], [-5.83, 5.78, 39.55], [-3.64, 5.06, 36.41], [-5.83, 5.77, 35.11], [-5.83, 5.75, 32.3], [-3.65, 5.01, 31.03], [-0.87, 2.11, 53.44], [-3.05, 2.82, 52.15], [-3.06, 2.83, 49.36], [-0.87, 2.12, 48.07], [-3.06, 2.84, 44.92], [-0.88, 2.14, 43.63], [-0.88, 2.14, 40.84], [-3.06, 2.84, 39.55], [-0.87, 2.12, 36.41], [-3.05, 2.83, 35.13], [-3.05, 2.81, 32.35], [-0.87, 2.14, 31.06], [2.87, 3.1, 53.44], [0.69, 3.8, 52.15], [0.68, 3.81, 49.36], [2.86, 3.11, 48.07], [0.68, 3.83, 44.92], [2.86, 3.12, 43.63], [2.86, 3.12, 40.84], [0.68, 3.82, 39.55], [2.86, 3.1, 36.41], [0.68, 3.8, 35.13], [0.69, 3.79, 32.36], [2.87, 3.1, 31.04]], "relaxed_positions_A": [[-8.08, 4.58, 7.04], [-1.15, 7.7, 7.04], [-4.62, 6.14, 7.59], [-6.97, 3.69, 8.1], [-3.31, 7.1, 8.62], [-1.27, 5.18, 8.62], [-1.25, 7.65, 9.8], [-7.98, 4.63, 9.8], [-2.28, 6.14, 10.27], [-4.63, 3.68, 11.06], [-1.09, 5.38, 11.37], [-3.47, 6.89, 11.37], [-8.16, 4.43, 12.73], [-1.07, 7.84, 12.73], [-4.61, 6.13, 13.01], [-6.96, 3.68, 13.84], [-3.29, 7.04, 14.27], [-1.28, 5.23, 14.27], [-1.26, 7.68, 15.48], [-7.97, 4.59, 15.48], [-2.28, 6.13, 15.91], [-4.63, 3.68, 16.74], [-1.09, 5.39, 17.02], [-3.48, 6.88, 17.02], [-8.16, 4.43, 18.38], [-1.07, 7.84, 18.38], [-4.61, 6.13, 18.66], [-6.96, 3.68, 19.49], [-3.29, 7.04, 19.92], [-1.28, 5.23, 19.92], [-1.26, 7.68, 21.13], [-7.97, 4.59, 21.13], [-2.28, 6.13, 21.56], [-4.63, 3.68, 22.39], [-1.09, 5.39, 22.67], [-3.48, 6.88, 22.67], [-8.15, 4.43, 24.04], [-1.07, 7.84, 24.04], [-4.61, 6.13, 24.34], [-6.96, 3.68, 25.15], [-3.29, 7.07, 25.6], [-1.27, 5.2, 25.59], [-1.24, 7.64, 26.8], [-7.98, 4.62, 26.8], [-2.28, 6.13, 27.28], [-4.62, 3.7, 27.86], [-1.18, 5.23, 28.35], [-3.41, 6.99, 28.36], [1.24, 4.58, 7.04], [-5.81, 7.7, 7.04], [0.0, 1.23, 7.59], [2.35, 3.69, 8.1], [1.31, 2.19, 8.62], [-5.93, 5.18, 8.62], [-5.91, 7.65, 9.8], [1.34, 4.63, 9.8], [-6.94, 6.14, 10.27], [-4.59, 8.59, 11.06], [-5.75, 5.38, 11.37], [1.15, 1.98, 11.37], [1.16, 4.43, 12.73], [-5.72, 7.84, 12.73], [0.01, 1.23, 13.01], [2.36, 3.68, 13.84], [1.33, 2.14, 14.27], [-5.93, 5.23, 14.27], [-5.91, 7.68, 15.48], [1.35, 4.59, 15.48], [-6.94, 6.13, 15.91], [-4.59, 8.59, 16.74], [-5.74, 5.39, 17.02], [1.14, 1.97, 17.02], [1.16, 4.43, 18.38], [-5.72, 7.84, 18.38], [0.01, 1.23, 18.66], [2.36, 3.68, 19.49], [1.33, 2.14, 19.92], [-5.93, 5.23, 19.92], [-5.91, 7.68, 21.13], [1.35, 4.59, 21.13], [-6.94, 6.13, 21.56], [-4.59, 8.59, 22.39], [-5.74, 5.39, 22.67], [1.14, 1.97, 22.67], [1.17, 4.43, 24.04], [-5.73, 7.84, 24.04], [0.01, 1.23, 24.34], [2.36, 3.68, 25.15], [1.33, 2.16, 25.6], [-5.93, 5.2, 25.6], [-5.9, 7.64, 26.8], [1.33, 4.63, 26.8], [-6.94, 6.13, 27.29], [-4.59, 8.58, 27.88], [-5.81, 5.28, 28.36], [1.21, 2.09, 28.36], [-3.42, 4.58, 7.04], [-1.19, 2.8, 7.04], [0.04, 6.14, 7.59], [-2.31, 3.69, 8.1], [-3.35, 2.19, 8.62], [3.39, 5.18, 8.62], [-1.29, 2.74, 9.8], [-3.32, 4.63, 9.8], [-2.32, 1.23, 10.27], [0.03, 3.68, 11.06], [3.56, 5.38, 11.37], [-3.51, 1.98, 11.37], [-3.5, 4.43, 12.73], [-1.1, 2.94, 12.73], [0.05, 6.13, 13.01], [-2.3, 3.68, 13.84], [-3.33, 2.14, 14.27], [3.38, 5.23, 14.27], [-1.29, 2.77, 15.48], [-3.31, 4.59, 15.48], [2.38, 6.13, 15.91], [0.03, 3.68, 16.74], [3.57, 5.39, 17.02], [-3.52, 1.97, 17.02], [-3.5, 4.43, 18.38], [-1.1, 2.94, 18.38], [0.05, 6.13, 18.66], [-2.3, 3.68, 19.49], [-3.33, 2.14, 19.92], [3.38, 5.23, 19.92], [-1.29, 2.77, 21.13], [-3.31, 4.59, 21.13], [2.38, 6.13, 21.56], [0.03, 3.68, 22.39], [3.57, 5.39, 22.67], [-3.52, 1.97, 22.67], [-3.49, 4.43, 24.03], [-1.11, 2.93, 24.03], [0.05, 6.13, 24.33], [-2.3, 3.68, 25.14], [-3.33, 2.16, 25.59], [3.38, 5.2, 25.6], [-1.27, 2.72, 26.77], [-3.33, 4.63, 26.77], [-2.32, 1.23, 27.28], [0.02, 3.66, 27.85], [3.5, 5.26, 28.36], [-3.42, 2.12, 28.35], [0.1, 6.04, 53.44], [-2.08, 6.74, 52.15], [-2.09, 6.75, 49.36], [0.09, 6.05, 48.06], [-2.09, 6.77, 44.92], [0.09, 6.07, 43.63], [0.09, 6.06, 40.84], [-2.09, 6.77, 39.54], [0.09, 6.04, 36.4], [-2.1, 6.75, 35.11], [-2.11, 6.73, 32.31], [0.11, 6.04, 31.1], [-7.37, 4.08, 53.44], [4.42, 4.78, 52.15], [4.42, 4.79, 49.36], [-7.38, 4.09, 48.06], [4.42, 4.81, 44.92], [-7.38, 4.11, 43.63], [-7.38, 4.1, 40.84], [4.41, 4.8, 39.54], [-7.37, 4.08, 36.4], [4.42, 4.79, 35.11], [4.41, 4.8, 32.32], [-7.4, 4.07, 31.02], [-3.64, 5.06, 53.44], [-5.82, 5.76, 52.15], [-5.82, 5.77, 49.36], [-3.64, 5.07, 48.06], [-5.82, 5.79, 44.92], [-3.64, 5.09, 43.63], [-3.64, 5.08, 40.84], [-5.83, 5.78, 39.54], [-3.64, 5.06, 36.4], [-5.82, 5.77, 35.09], [-5.82, 5.76, 32.29], [-3.64, 5.02, 31.02], [-0.86, 2.11, 53.44], [-3.04, 2.82, 52.15], [-3.05, 2.83, 49.36], [-0.87, 2.12, 48.06], [-3.05, 2.84, 44.92], [-0.87, 2.14, 43.63], [-0.87, 2.14, 40.84], [-3.05, 2.84, 39.54], [-0.87, 2.12, 36.4], [-3.05, 2.83, 35.12], [-3.04, 2.83, 32.36], [-0.86, 2.16, 31.04], [2.87, 3.1, 53.44], [0.69, 3.8, 52.15], [0.68, 3.81, 49.36], [2.86, 3.11, 48.06], [0.68, 3.83, 44.92], [2.86, 3.12, 43.63], [2.86, 3.12, 40.84], [0.68, 3.82, 39.54], [2.87, 3.1, 36.4], [0.69, 3.8, 35.13], [0.7, 3.8, 32.36], [2.88, 3.11, 31.03]], "largest_force_eV_per_A": 0.03}, "run_times": ["structure search with the learned potential PET-MAD and D3 (204 atoms): 568 s on 16 vCPUs (AMD EPYC).", "r²SCAN+rVV10 potentials and edges of a bulk crystal in our DFT code, 2 runs (8 to 12 atoms): 5 to 8 s each on 16 vCPUs (AMD EPYC, Intel Xeon).", "HSE06 band edges of a bulk crystal in our DFT code, 2 runs (8 to 12 atoms): 13 to 14 s each on 16 vCPUs (AMD EPYC, Intel Xeon).", "r²SCAN+rVV10 relaxation of a slab in our DFT code, 3 runs (60 to 204 atoms): 40 to 900 s each on 16 vCPUs (AMD EPYC, Intel Xeon).", "r²SCAN+rVV10 single point of a slab in our DFT code, 3 runs (60 to 204 atoms): 50 to 228 s each on 16 vCPUs (AMD EPYC)."]}